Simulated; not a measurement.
{"formula": "AlSnO(BO3)", "space_group": "Pnma", "property": "orbital make-up of the electronic states", "method": {"name": "r²SCAN, with Löwdin's projections of the states", "program": "our DFT code", "known_error": "In our tests on 61 crystals, our DFT code and VASP agreed within 0.05 eV on a centre and 1 point on a share nine times in ten, but another choice of orbitals often changes a share by 10 to 60% of itself, and typically moves a centre by 0.1 eV, or by 0.3 for an early metal's d and 0.7 for a metal's p."}, "notes": ["Our DFT code projects the states on free atoms' orbitals, made orthogonal by Löwdin's method, and our own script averages over energy, so counts and shares are approximate.", "A shell's centre is the mean energy of the middle 80% of its filled states, over all its element's atoms, and its marks are the means around their 10% and 90% points. Its count includes its share of the bonds, so a formally empty shell has one too.", "What a shell has below the lowest energy that is counted, as in the 2s bands of N, O and F, is left out, so its count can be short.", "Energies are from the valence-band top, and states are counted down to −12 eV, or −17 for Sn 5s. A shell may have gaps between its marks, so its centre is a mean and needn't be a level. Weight in a distant band can pull a mark far out, and the centre too.", "The shares of the highest filled and the lowest empty state are means over any states that are degenerate with them. Those within 0.3 eV can differ, since a flatter band nearby can outweigh that state.", "The rest of the states lies in shells that aren't named, such as most elements' outer s, or in no orbital, as between the atoms.", "These states are calculated without spin–orbit coupling, which would split Sn 5p.", "The remaining notes are on the crystal's structure and ground state.", "The gap in r²SCAN is typically 20 to 30% too narrow, by our tests."], "structure": {"cell": {"a": 7.226, "b": 5.69, "c": 7.746}, "sites": [["Al", "4a", 0, 0, 0], ["Sn", "4c", 0.0933, 0.25, 0.3618], ["B", "4c", 0.2743, 0.25, 0.7646], ["O", "4c", 0.1572, 0.25, 0.9034], ["O", "4c", 0.4009, 0.25, 0.3808], ["O", "8d", 0.1637, 0.5419, 0.1928]], "relaxed_in": "r²SCAN", "starting_structure": "a guess, made by putting other elements into another crystal's structure, and relaxing or resizing it with learned potentials"}, "values": {"filled_shells": {"Al 3p": {"electrons_per_atom": 0.7, "centre_eV": -5.85, "lower_mark_eV": -8.5, "upper_mark_eV": -3.1}, "Sn 5s": {"electrons_per_atom": 1.6, "centre_eV": -4.27, "lower_mark_eV": -8.6, "upper_mark_eV": -0.5}, "Sn 5p": {"electrons_per_atom": 1.2, "centre_eV": -3.37, "lower_mark_eV": -6.9, "upper_mark_eV": -0.7}, "B 2p": {"electrons_per_atom": 1.1, "centre_eV": -6.31, "lower_mark_eV": -8.2, "upper_mark_eV": -4.0}, "O 2p": {"electrons_per_atom": 5.0, "centre_eV": -4.61, "lower_mark_eV": -8.2, "upper_mark_eV": -2.4}}, "shares_within_0.3_eV_of_the_valence_band_top_percent": {"Sn 5s": 41, "O 2p": 37, "Sn 5p": 18, "B 2p": 1, "the rest": 2}, "shares_within_0.3_eV_of_the_conduction_band_bottom_percent": {"Sn 5p": 71, "O 2p": 11, "Sn 5s": 3, "Al 3p": 1, "B 2p": 1, "the rest": 12}, "shares_of_the_highest_filled_state_percent": {"Sn 5s": 41, "O 2p": 40, "Sn 5p": 16, "B 2p": 1, "the rest": 1}, "shares_of_the_lowest_empty_state_percent": {"Sn 5p": 76, "O 2p": 13, "B 2p": 1, "the rest": 10}}, "ground_state": {"method": "r²SCAN", "program": "our DFT code", "energy_above_hull_meV_per_atom": 0, "magnetic_order": "none"}, "run_times": {"this_property": ["Our DFT code, r²SCAN single point with density of states (28 atoms, 80 k-points, 560-point k-mesh for the density of states): 27 s on 16 vCPUs (AMD EPYC)."]}}